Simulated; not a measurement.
{"formula": "GdO(OH)", "space_group": "P2_1/m", "property": "magnetic ground state among collinear orders", "method": {"name": "r²SCAN", "program": "dft", "known_error": "On compounds whose moments are Gd's in our tests, it told rightly whether a magnet has a net moment or is an antiferromagnet in 74 of 88, and gave a net moment to 14 of the 68 antiferromagnets. Its competing phases and elements may have used any of our builds. Put on one zero, their energies agreed within 0.13 meV per atom in nine of ten, but about one magnetic run in fifty ended in another state."}, "notes": ["The moments are spins alone, and a site's is that within a sphere whose radius is about 0.4 of its atom's shortest bond.", "The gap in r²SCAN is typically 20 to 30% too narrow, by our tests."], "caution": "Some of these results are doubtful; see the notes after them.", "structure": {"cell": {"a": 4.342, "b": 3.711, "c": 6.079, "beta": 108.7}, "sites": [["Gd", "2e", 0.1673, 0.25, 0.31], ["O", "2e", 0.7357, 0.25, 0.4528], ["O", "2e", 0.7467, 0.25, 0.9387], ["H", "2e", 0.5198, 0.25, 0.9252]], "relaxed_in": "r²SCAN", "starting_structure": "a guess, made by putting other elements into another crystal's structure, and relaxing or resizing it with learned potentials"}, "values": {"magnetic_order": "antiferromagnetic", "kind_of_order_is_decided_in_this_method": true, "net_moment_μB_per_formula_unit": 0.0, "site_moments_μB": {"Gd": [6.86, -6.86]}, "list_of_orders": [{"order": "the ground state's order (spins opposed in all of the Gd–Gd pairs at 3.59 Å, all at 4.03 Å, none at 4.34 Å, none at 6.08 Å and all at 6.10 Å)", "energy_meV_per_magnetic_atom": -4.7}, {"order": "spins opposed in all of the Gd–Gd pairs at 3.59 Å, none at 4.03 Å, none at 4.34 Å, all at 6.08 Å and none at 6.10 Å", "energy_meV_per_magnetic_atom": -4.6}, {"order": "spins opposed in half of the Gd–Gd pairs at 3.59 Å, half at 4.03 Å, all at 4.34 Å, none at 6.08 Å and half at 6.10 Å", "energy_meV_per_magnetic_atom": -3.5}, {"order": "spins opposed in half of the Gd–Gd pairs at 3.59 Å, half at 4.03 Å, all at 4.34 Å, all at 6.08 Å and half at 6.10 Å", "energy_meV_per_magnetic_atom": -3.5}, {"order": "parallel spins", "energy_meV_per_magnetic_atom": 0}]}, "ground_state": {"method": "r²SCAN", "program": "dft", "energy_above_hull_meV_per_atom": 0}, "notes_on_the_results": {"notes": ["By their coarse meshes of k-points, the list's energies can be several meV off.", "The crystal's relaxation began in space group P2_1 with 8 atoms in the primitive cell, and ended within 0.03 Å of the higher symmetry of space group P2_1/m.", "Spins are opposed in all of the Gd–Gd pairs at 3.58 Å and in all at 3.61 Å. The spins form alternating (001) layers, 2.2 to 3.6 Å apart.", "This is the lowest state found from 12 collinear starts. The list's distances and energies, per Gd, are from rougher runs with fewer k-points, on the structure relaxed from parallel spins. With the two compared states relaxed and with the full k-points, this state lies 4.7 meV per Gd below parallel spins. The list leaves out further states, from −3.3 up."]}}